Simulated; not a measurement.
{"series": "O replaced by 2 X (0.9 per nm², or 1/4 for each (1×1) cell of the unreconstructed face), on a rearranged form of bare monoclinic HfO₂(001)", "what_changes": "the halogen X", "about": "These values are gathered from the members' own records, and the series may have further members that aren't given here. A pair of members is compared in the methods that have both. The methods disagree on it if two put it in opposite orders, each by more than any stated margin, and it's otherwise too close to tell if one is within that margin. Signs are counted likewise. A percentage is null where the mean size is within the margin. Agreement between methods doesn't show that they're right.", "quantities": [{"quantity": "the mean energy of O(surface) + 2 HX(g) → 2 X(surface) + H₂O(g), in eV", "methods_and_checks": ["r²SCAN+rVV10, on the lowest structures that a search on learned potentials and DFT's relaxations found. A mean or a change counts from the starting surface. RPBE, rev-vdW-DF2 and HSE06 are single points on the r²SCAN+rVV10 structures and lattice, and of those only rev-vdW-DF2 has dispersion. The cell keeps the untreated lattice, so a modified layer can be strained. Energies have no zero-point, thermal or spin–orbit terms, and none is a barrier. These values haven't been checked against measurements. The starting surface is a rearranged form, which a search with nothing added found below the surface as it was first made."], "members": [{"member": "F", "note": "Back bonds broken in the cell, besides those of the atoms that were exchanged: 1. Added atoms that lie beneath a neighbour: 0. New bonds among the surface's own atoms: 1 Hf–O.", "r²SCAN+rVV10": -3.12, "RPBE": -2.5, "rev-vdW-DF2": -2.86, "HSE06": -2.77}, {"member": "Cl", "note": "The added atoms lie on the surface, and break none of its back bonds.", "r²SCAN+rVV10": -3.01, "RPBE": -2.08, "rev-vdW-DF2": -2.7, "HSE06": -2.59}, {"member": "Br", "note": "The added atoms lie on the surface, and break none of its back bonds.", "r²SCAN+rVV10": -3.11, "RPBE": -2.03, "rev-vdW-DF2": -2.74, "HSE06": -2.63}], "agreement": {"margin": 0.03, "all methods": {"on_each_member's_sign": {"agree": 3, "disagree": 0}, "on_each_pair's_order": {"agree": 1, "disagree": 1, "too_close_to_tell": 1}}, "RPBE against r²SCAN+rVV10": {"on_each_member's_sign": {"agree": 3, "disagree": 0}, "on_each_pair's_order": {"agree": 1, "disagree": 1, "too_close_to_tell": 1}, "mean_difference": 0.877, "mean_absolute_difference_as_percent_of_the_mean_size": 28.5, "mean_absolute_difference_in_changes_between_members_as_percent_of_their_mean_size": 418.2}, "rev-vdW-DF2 against r²SCAN+rVV10": {"on_each_member's_sign": {"agree": 3, "disagree": 0}, "on_each_pair's_order": {"agree": 2, "disagree": 0, "too_close_to_tell": 1}, "mean_difference": 0.313, "mean_absolute_difference_as_percent_of_the_mean_size": 10.2, "mean_absolute_difference_in_changes_between_members_as_percent_of_their_mean_size": 100.0}, "HSE06 against r²SCAN+rVV10": {"on_each_member's_sign": {"agree": 3, "disagree": 0}, "on_each_pair's_order": {"agree": 2, "disagree": 0, "too_close_to_tell": 1}, "mean_difference": 0.417, "mean_absolute_difference_as_percent_of_the_mean_size": 13.5, "mean_absolute_difference_in_changes_between_members_as_percent_of_their_mean_size": 118.2}}}, {"quantity": "the rise of the vacuum level over the slab's inside, in eV", "methods_and_checks": [{"for": ["F"], "about": "r²SCAN+rVV10, on the lowest structures that a search on learned potentials and DFT's relaxations found. A mean or a change counts from the starting surface. RPBE, rev-vdW-DF2 and HSE06 are single points on the r²SCAN+rVV10 structures and lattice, and of those only rev-vdW-DF2 has dispersion. The cell keeps the untreated lattice, so a modified layer can be strained. Energies have no zero-point, thermal or spin–orbit terms, and none is a barrier. These values haven't been checked against measurements. The starting surface is a rearranged form, which a search with nothing added found below the surface as it was first made. A rebuilt layer's shift of levels depends on the structure that its search ended in, which all the methods share. In 76 such layers a second search moved it by a mean 22% (0.24 eV) in r²SCAN+rVV10, and by up to 2 eV, with a change of sign. It moved 78 plain overlayers' shifts by a mean 4%, and seven of those by 0.05 to 0.5 eV."}, {"for": ["Cl", "Br"], "about": "r²SCAN+rVV10, on the lowest structures that a search on learned potentials and DFT's relaxations found. A mean or a change counts from the starting surface. RPBE, rev-vdW-DF2 and HSE06 are single points on the r²SCAN+rVV10 structures and lattice, and of those only rev-vdW-DF2 has dispersion. The cell keeps the untreated lattice, so a modified layer can be strained. Energies have no zero-point, thermal or spin–orbit terms, and none is a barrier. These values haven't been checked against measurements. The starting surface is a rearranged form, which a search with nothing added found below the surface as it was first made."}], "members": [{"member": "F", "r²SCAN+rVV10": -0.08, "RPBE": -0.07, "rev-vdW-DF2": -0.07, "HSE06": -0.08}, {"member": "Cl", "r²SCAN+rVV10": 0.33, "RPBE": 0.34, "rev-vdW-DF2": 0.3, "HSE06": 0.34}, {"member": "Br", "r²SCAN+rVV10": 0.32, "RPBE": 0.32, "rev-vdW-DF2": 0.27, "HSE06": 0.33}], "agreement": {"margin": 0.03, "all methods": {"on_each_member's_sign": {"agree": 3, "disagree": 0}, "on_each_pair's_order": {"agree": 2, "disagree": 0, "too_close_to_tell": 1}}, "RPBE against r²SCAN+rVV10": {"on_each_member's_sign": {"agree": 3, "disagree": 0}, "on_each_pair's_order": {"agree": 2, "disagree": 0, "too_close_to_tell": 1}, "mean_difference": 0.00667, "mean_absolute_difference_as_percent_of_the_mean_size": 2.7, "mean_absolute_difference_in_changes_between_members_as_percent_of_their_mean_size": 2.4}, "rev-vdW-DF2 against r²SCAN+rVV10": {"on_each_member's_sign": {"agree": 3, "disagree": 0}, "on_each_pair's_order": {"agree": 2, "disagree": 0, "too_close_to_tell": 1}, "mean_difference": -0.0233, "mean_absolute_difference_as_percent_of_the_mean_size": 12.3, "mean_absolute_difference_in_changes_between_members_as_percent_of_their_mean_size": 14.6}, "HSE06 against r²SCAN+rVV10": {"on_each_member's_sign": {"agree": 3, "disagree": 0}, "on_each_pair's_order": {"agree": 2, "disagree": 0, "too_close_to_tell": 1}, "mean_difference": 0.00667, "mean_absolute_difference_as_percent_of_the_mean_size": 2.7, "mean_absolute_difference_in_changes_between_members_as_percent_of_their_mean_size": 2.4}}}]}